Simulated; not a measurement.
{"property": "how strain changes a point defect's energies", "host": "rhombohedral LaAlO3", "formula": "LaAlO3", "defect": "a vacancy of La paired with an interstitial H", "symbol": "v_La–H_i", "method": "Plane-wave PAW DFT, in a supercell of 160 sites with one k-point away from Γ, Gaussian smearing of 0.01 eV and no symmetry, at 0 K and without vibrations, dispersion or spin–orbit coupling. Each charge starts from its own lowest site, structure and spin, which a search of many sites, rebonded shapes and random moves had found in r²SCAN and HSE06, without strain and with an older build. HSE06 relaxed the atoms to 0.005 eV/Å without strain, and to 0.01 at each strain of the series. DD-r²SCAN and r²SCAN each moved the atoms again, without strain. Each method has its own lattice and elastic constants, and its cutoff's middle is 510 eV in HSE06, 570 eV in DD-r²SCAN and 570 eV in r²SCAN. DD-r²SCAN is a dielectric-dependent global hybrid on r²SCAN, whose 22.6% of exact exchange is the inverse of r²SCAN's optical permittivity. Each relaxed cell was searched for lower electronic states. A strained one starts from the unstrained structure and magnetic order, so another form may come lower under strain. Dipoles come from the stress less the perfect supercell's, averaged over the defect's own symmetry. Charged formation energies have Kumagai and Oba's correction, with r²SCAN's static permittivity and its slope in the strain. Their dipoles take the band edge's own slope, in place of the program's estimated offset.", "known_error": "Against measurements, and as a share of their mean size, HSE06 missed the volumes of 12 dopants in Si, Ge, GaAs and diamond by 20% on average, the pressure shifts of 16 levels in Si, Ge, GaAs and InP by 19%, and the traceless dipoles of 6 defects in Si and diamond by 26%, with every clear sign right. Most of those levels' shifts are largely the band's own. No other host was checked, and so no oxide or nitride.", "definitions": "Strain and stress are positive in tension. The conventional cell's a lies along x and its b in the plane of x and y, and tensors are listed as xx, yy, zz, yz, xz and xy. The elastic dipole is minus the formation energy's slope in the strain, with the atoms' chemical potentials fixed. The relaxation volume is that energy's slope in the pressure, where 1 Å³ is 6.24 meV/GPa. It's the crystal's change of volume at a fixed number of sites. An atom's listed neighbours are only its nearest, and may leave out bonds that are over about a tenth longer. So these volumes and the series leave out the new site that a vacancy's atom may take elsewhere, which its formation volume and enthalpy would include. A charged defect's values depend on where its electrons go, and have the Fermi level tied to the valence band's top unless they name the conduction band. Where a strain splits either edge, dipoles and slopes take its mean, while the series takes the highest valence state and the lowest conduction one. Under biaxial strain the crystal is a film on the named plane with a free face, and under uniaxial stress a bar along the named direction with free sides, both by linear elasticity. Slopes are for the printed orientation under each equivalent plane or direction. The series takes at each sign the one that lowers the energy most, as if the defect could turn. The values hold only for the printed form and its copies under the host's symmetry. Any form on an unlike site or along an unlike bond wasn't strained, though it can lie close in energy and have slopes of the other sign.", "notes": ["This host's stress is far from linear in a strain of 1%, so its elastic constants, and the volumes and slopes that rest on them, are rough.", "By the search it can also take the charge 0, +1 and +2, at which it wasn't strained.", "At a uniaxial strain of +1% in HSE06, the charge -2 may have changed its form, as its energy is 17 meV higher than the stresses account for.", "The series has no value for the charge -2 at a biaxial strain of -2%, since the whole supercell distorted, so the strained host may not be stable around it."], "host_crystal": {"space_group": "R-3c", "a_b_c_Å": {"HSE06": [5.359, 5.359, 13.07], "DD-r²SCAN": [5.341, 5.341, 13.046], "r²SCAN": [5.369, 5.369, 13.111]}, "volume_per_atom_Å3": {"HSE06": 10.83, "DD-r²SCAN": 10.74, "r²SCAN": 10.91}, "bulk_modulus_GPa": {"HSE06": 200, "DD-r²SCAN": 211, "r²SCAN": 200}, "elastic_constants_in_HSE06_GPa": {"C11": 333, "C12": 166, "C13": 95, "C14": 47, "C24": -47, "C33": 425, "C44": 115, "C56": 47, "C66": 83}, "band_gap_eV": {"HSE06": 5.46, "DD-r²SCAN": 6.22, "r²SCAN": 4.39}, "gap_under_pressure_meV_per_GPa": {"HSE06": -9.1, "DD-r²SCAN": -8.3, "r²SCAN": -5.9}, "dipole_to_add_per_unit_charge_for_the_conduction_band_in_HSE06_eV": [-3.9, -3.9, 2.6, 0.0, 0.0, 0.0]}, "states": [{"charge": -2, "net_spin_μB": 0, "structure_in_HSE06": {"point_group_within_0.1_Å": "2", "in_words": "One H lies between the sites, with 1 O at 0.96 Å. A site of La, which in the perfect crystal has 12 neighbours at a mean 2.68 Å, is empty, with 1 O at 2.26 Å and 11 O at 2.70 to 2.92 Å from its middle.", "nearest_atoms_Å": ["H 0.33 -0.57 0.00", "O 0.81 -1.41 0.00", "O 1.20 -0.15 -2.33", "O -0.47 -1.11 2.33", "O -1.82 -1.93 0.09", "O 2.58 0.61 -0.09", "O 1.00 2.91 0.05", "O -3.02 0.58 -0.05", "O -0.42 2.13 -2.23", "O -1.63 1.43 2.23", "O -1.60 -0.42 -2.25", "O 1.17 1.17 2.25", "O -1.78 3.08 0.00"]}, "Bader_charges_and_volumes_in_HSE06": "H +0.61 e and 3.0 Å³; the perfect host's Al +2.59 e and 3.1 Å³; the perfect host's La +2.19 e and 16.3 Å³; the perfect host's O -1.59 e and 11.6 Å³", "elastic_dipole_eV": {"HSE06": [-4.1, 0.2, 6.7, 0.3, 0.5, -3.7], "DD-r²SCAN": [-3.5, 0.6, 6.4, 0.2, 0.4, -3.5], "r²SCAN": [-3.7, 0.2, 5.6, 0.3, 0.6, -3.3]}, "relaxation_volume_Å3": {"HSE06": 0.6, "DD-r²SCAN": 0.8, "r²SCAN": 0.5}, "relaxation_volume_with_the_Fermi_level_at_the_conduction_band_Å3": {"HSE06": 3.6, "DD-r²SCAN": 3.4, "r²SCAN": 2.4}, "slopes_of_the_formation_energy": {"meV_per_%_of_biaxial_strain": {"(0 0 1)": {"HSE06": 69, "DD-r²SCAN": 57, "r²SCAN": 60}}, "meV_per_%_of_strain_under_uniaxial_stress": {"[1 0 0], [1 1 0]": {"HSE06": 51, "DD-r²SCAN": 46, "r²SCAN": 46}, "[0 1 0]": {"HSE06": -55, "DD-r²SCAN": -51, "r²SCAN": -51}}}}], "agreement_of_the_methods": "Each of the defect's volumes and slopes has 3 methods. Of the 5 that aren't close to zero, they agree on every sign, and their range is a median 18% of the largest size.", "series_in_HSE06": {"hydrostatic_pressure": {"volume_change_%": [-1.5, 0.0, 1.5], "pressure_GPa": [3.1, 0.0, -2.89], "band_gap_eV": [5.426, 5.456, 5.486], "charge_-2": {"change_in_formation_energy_meV": [9, 0, -14], "mean_distance_from_H_to_its_1_nearest_O_Å": [0.965, 0.965, 0.965], "mean_distance_from_an_empty_site_of_La_to_its_neighbours_Å": [2.741, 2.759, 2.777]}}, "biaxial_strain_on_(0 0 1)": {"strain_%": [-2.0, -1.0, 0.0, 1.0, 2.0], "stress_GPa": [-9.81, -4.72, 0.0, 4.4, 8.5], "volume_change_per_unit_strain": 1.55, "band_gap_eV": [5.244, 5.36, 5.456, 5.516, 5.526], "rise_of_the_valence_top_beyond_its_mean_slope_meV": [13, 3, 0, 23, 87], "charge_-2": {"change_in_formation_energy_meV": [null, -116, 0, -11, -137], "mean_distance_from_H_to_its_1_nearest_O_Å": [null, 0.966, 0.965, 0.966, 0.966], "mean_distance_from_an_empty_site_of_La_to_its_neighbours_Å": [null, 2.74, 2.759, 2.777, 2.796]}}, "uniaxial_stress_along_[1 0 0]_unless_another_is_named": {"strain_%": [-1.0, 0.0, 1.0], "stress_GPa": [-2.82, 0.0, 3.0], "volume_change_per_unit_strain": 0.34, "band_gap_eV": [4.99, 5.456, 5.163], "rise_of_the_valence_top_beyond_its_mean_slope_meV": [78, 0, 32], "charge_-2": {"direction": ["[1 0 0]", null, "[0 1 0]"], "change_in_formation_energy_meV": [-166, 0, -73], "mean_distance_from_H_to_its_1_nearest_O_Å": [0.965, 0.965, 0.965], "mean_distance_from_an_empty_site_of_La_to_its_neighbours_Å": [2.755, 2.759, 2.763]}}}, "run_times": ["HSE06 relaxation and search for lower states of the perfect supercell, in the DFT code (160 atoms): 37 s on one H200.", "HSE06 relaxation and search for lower states, in the DFT code (160 atoms): 1,992 s on 16 vCPUs (AMD EPYC 9755).", "HSE06 relaxations and searches for lower states under strain of the perfect supercell, in the DFT code, 4 runs (160 atoms): 52 to 96 s each on one H200.", "HSE06 relaxations and searches for lower states under strain, in the DFT code (160 atoms): 9,516 s on 16 vCPUs (Intel Xeon).", "DD-r²SCAN relaxation and search for lower states of the perfect supercell, in the DFT code (160 atoms): 49 s on one H200.", "DD-r²SCAN relaxation and search for lower states, in the DFT code (160 atoms): 895 s on 16 vCPUs (AMD EPYC 9R45).", "r²SCAN relaxation and search for lower states of the perfect supercell, in the DFT code (160 atoms): 339 s on 8 vCPUs (AMD EPYC).", "r²SCAN relaxation and search for lower states, in the DFT code (160 atoms): 195 s on 8 vCPUs (Intel Xeon)."]}